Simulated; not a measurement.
{"material": "amorphous Ge₃₈Se₃₈.₄Te₂₃.₆", "family": "chalcogenide glasses", "design": {"Ge": 38, "As": 0, "Sb": 0, "Si": 0, "Ga": 0, "chalcogens": {"Se": 62, "Te": 38}}, "nominal_atomic_percent": {"Ge": 38, "Se": 38.44, "Te": 23.56}, "method": "One small cell of this glass, which a learned potential quenched from the melt. r²SCAN-D3 in the DFT code relaxed the atoms without spin, in a cell whose volume the potential had set, and HSE06 was run on the result. A gap lies between a cell's highest filled and lowest empty levels at Γ. The gap without tail states leaves about four orbitals per hundred atoms out of each band. The formation energy is from the elements' crystals, with no correction. The quench is many orders of magnitude faster than any real melt's, and the glass has no hydrogen or pores, so a deposited film may be denser or lighter. This composition may crystallise or unmix when it is really melted. In tests r²SCAN-D3 lowered the potential's resting cells by 20 to 75 meV/atom, so the potential's structures are approximate.", "check_against_measurements": "None of these values has been checked against measurements.", "atoms_in_the_cell": {"Ge": 31, "Se": 31, "Te": 19}, "shows_crystalline_order": false, "formation_energy_ev_per_atom": -0.105, "r2scan_gap_ev": 0.585, "r2scan_gap_without_tail_states_ev": 1.45, "hse06_gap_ev": 0.854, "hse06_gap_without_tail_states_ev": 1.897, "relaxation": {"converged": true, "steps": 14, "energy_change_ev": -1.504, "largest_force_left_ev_per_angstrom": 0.039}, "structure_from_the_learned_potential": {"cubic_cell_side_angstrom": 13.624, "positions_angstrom": {"Ge": [[2.864, 3.199, 7.315], [1.213, 8.451, 0.261], [6.287, 0.156, 3.677], [6.01, 13.377, 0.451], [13.016, 2.77, 5.579], [8.088, 4.767, 11.726], [10.01, 0.617, 11.706], [6.709, 7.794, 3.786], [9.451, 6.991, 11.483], [1.881, 11.995, 5.808], [8.716, 2.58, 10.62], [11.938, 1.951, 9.106], [12.352, 8.201, 0.244], [7.393, 9.676, 0.83], [13.289, 1.911, 12.461], [8.92, 9.201, 6.213], [0.077, 10.93, 2.868], [7.379, 2.999, 6.202], [1.767, 8.014, 8.409], [7.316, 12.456, 5.571], [1.088, 5.111, 7.32], [0.244, 12.006, 13.173], [4.085, 1.019, 6.357], [5.278, 3.801, 9.497], [4.77, 0.513, 10.739], [0.569, 5.072, 0.837], [9.538, 1.802, 4.088], [4.182, 10.905, 7.824], [11.428, 8.359, 8.119], [7.246, 6.147, 1.349], [11.396, 11.272, 13.166]], "Se": [[5.453, 2.273, 4.57], [12.385, 4.77, 6.66], [10.897, 7.93, 5.835], [0.742, 12.906, 1.716], [8.829, 0.72, 6.157], [13.482, 1.265, 7.377], [11.317, 13.42, 9.879], [8.966, 10.976, 4.649], [1.817, 7.134, 6.207], [5.816, 5.363, 11.161], [9.893, 3.045, 8.573], [9.214, 12.14, 12.542], [8.803, 3.993, 4.441], [5.254, 1.64, 12.871], [8.811, 7.399, 2.685], [4.765, 4.772, 7.404], [11.514, 9.206, 11.875], [11.296, 1.345, 13.607], [6.491, 7.638, 13.306], [5.752, 9.677, 2.731], [6.885, 7.954, 6.152], [2.344, 0.424, 4.74], [13.297, 11.378, 5.186], [1.183, 6.038, 9.557], [5.571, 5.847, 3.023], [11.885, 1.688, 3.751], [6.686, 1.83, 9.419], [2.335, 12.417, 8.164], [4.534, 13.011, 2.27], [8.097, 4.16, 0.432], [12.882, 3.462, 10.718]], "Te": [[0.655, 5.887, 3.316], [7.706, 8.549, 10.148], [3.006, 2.621, 10.036], [4.076, 8.792, 9.326], [11.721, 5.679, 0.207], [1.337, 2.615, 0.67], [9.477, 10.127, 8.72], [0.979, 0.013, 11.313], [1.654, 3.495, 4.3], [8.335, 0.539, 2.042], [11.322, 10.026, 1.997], [1.999, 10.282, 12.288], [1.971, 9.162, 2.637], [6.479, 12.038, 8.051], [3.781, 10.286, 5.342], [5.94, 11.23, 12.655], [11.056, 6.234, 9.518], [2.406, 6.309, 13.121], [13.533, 9.813, 8.576]]}}, "structure_relaxed_by_dft": {"cubic_cell_side_angstrom": 13.624, "positions_angstrom": {"Ge": [[2.745, 3.12, 7.424], [1.607, 8.702, 0.129], [6.12, 0.13, 3.759], [5.861, 13.454, 0.547], [13.116, 2.653, 5.475], [8.256, 4.764, 11.619], [9.863, 0.649, 11.629], [6.864, 7.964, 3.534], [9.732, 6.921, 11.51], [1.892, 11.774, 5.885], [8.591, 2.536, 10.488], [11.876, 1.899, 9.012], [12.71, 8.444, 13.534], [7.49, 9.752, 0.629], [13.196, 2.059, 12.386], [8.968, 9.219, 6.153], [0.127, 10.993, 2.888], [7.395, 2.892, 6.474], [1.821, 7.925, 8.47], [7.309, 12.479, 5.56], [1.064, 5.044, 7.41], [0.428, 11.98, 13.259], [3.938, 0.891, 6.698], [5.263, 3.669, 9.516], [3.895, 0.506, 11.094], [0.684, 5.299, 0.873], [9.468, 1.716, 4.211], [4.261, 10.608, 7.805], [11.433, 8.385, 8.191], [7.254, 6.2, 1.115], [11.435, 11.524, 13.082]], "Se": [[5.413, 2.109, 4.92], [12.447, 4.658, 6.555], [11.02, 8.11, 5.81], [0.641, 13.03, 1.801], [8.771, 0.6, 6.373], [13.451, 1.158, 7.369], [11.236, 13.414, 9.897], [9.001, 11.03, 4.648], [1.991, 6.969, 6.29], [6.127, 5.432, 10.75], [9.835, 3.01, 8.463], [8.981, 12.203, 12.481], [8.873, 3.911, 4.75], [4.659, 1.609, 13.077], [8.906, 7.396, 2.394], [4.703, 4.624, 7.423], [11.533, 9.476, 11.771], [11.199, 1.409, 13.497], [6.41, 7.771, 13.112], [5.97, 9.917, 2.589], [6.984, 7.912, 5.928], [2.284, 0.259, 4.961], [13.315, 11.129, 5.217], [1.057, 6.007, 9.617], [5.623, 6.038, 2.845], [11.837, 1.57, 3.808], [6.56, 1.651, 9.551], [2.344, 12.041, 8.236], [4.369, 12.986, 2.411], [7.906, 4.106, 0.309], [12.593, 3.524, 10.639]], "Te": [[1.022, 5.816, 3.44], [7.848, 8.701, 10.627], [2.869, 2.921, 10.24], [4.223, 8.573, 9.362], [11.906, 5.964, 0.001], [1.248, 2.801, 0.559], [9.375, 10.083, 8.643], [0.952, 0.085, 11.366], [1.77, 3.299, 4.26], [8.141, 0.532, 2.121], [11.534, 9.986, 1.814], [2.733, 10.757, 12.596], [1.796, 9.015, 2.694], [6.463, 11.968, 8.01], [3.797, 10.081, 5.335], [5.911, 11.391, 12.506], [10.642, 6.157, 9.145], [2.612, 6.445, 13.134], [13.59, 9.779, 8.624]]}}, "run_times": ["a learned potential's quench at 0.5 K/ps in LAMMPS, 4 melts to a run, 4 runs (399 to 401 atoms): 5,169 to 6,499 s each on 4 vCPUs (AMD EPYC, Intel Xeon).", "a learned potential's quench of 6 small cells in LAMMPS (81 atoms): 322 s on 4 vCPUs (AMD EPYC).", "r²SCAN-D3 relaxation, 6 runs (80 to 81 atoms): 120 to 263 s each on 16 vCPUs (AMD EPYC, Intel Xeon).", "r²SCAN-D3 single point, 6 runs (80 to 81 atoms): 12 to 32 s each on 16 vCPUs (AMD EPYC, Intel Xeon).", "HSE06 single point, 6 runs (80 to 81 atoms): 36 to 75 s each on 16 vCPUs (AMD EPYC, Intel Xeon)."]}